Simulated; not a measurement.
{"series": "Single impacts of H at 25 eV on amorphous SiO₂ with 4.1 Si–CH₃ per nm², along the normal", "what_changes": "the aim", "about": "These values are gathered from the members' own records, and the series may have further members that aren't given here. A pair of members is compared in the methods that have both. The methods disagree on it if two put it in opposite orders, each by more than any stated margin, and it's otherwise too close to tell if one is within that margin. Signs are counted likewise. A percentage is null where the mean size is within the margin. Agreement between methods doesn't show that they're right.", "quantities": [{"quantity": "the greatest kinetic energy of any of the slab's atoms, in eV", "methods_and_checks": ["Each value is from one trajectory of a neutral atom into a slab at rest, by Born–Oppenheimer dynamics in VASP in the functional that is named. It hasn't been checked against measurements."], "members": [{"member": "a point 0.1 Å from the highest Si atom", "note": "Its own record lists a doubt.", "r²SCAN": 2.59}, {"member": "point 1 of an evenly scattered sequence", "note": "Its own record lists a doubt.", "r²SCAN": 0.42}]}, {"quantity": "the potential energy at the step with the greatest force on the projectile, in eV", "methods_and_checks": ["Single points in VASP on structures from one r²SCAN trajectory for each member, counted from the slab at rest and the projectile far away. All the methods share those structures, and what an impact leaves is partly chance, so their agreement doesn't make a jump between members a trend. No such energy has been checked against a measurement."], "members": [{"member": "a point 0.1 Å from the highest Si atom", "note": "Its own record lists a doubt.", "r²SCAN": 23.45, "r²SCAN+rVV10": 23.43, "PBEsol": 23.27, "RPBE": 23.65}, {"member": "point 1 of an evenly scattered sequence", "note": "Its own record lists a doubt.", "r²SCAN": 10.67, "r²SCAN+rVV10": 10.64, "PBEsol": 10.37, "RPBE": 10.8}], "agreement": {"margin": 0.2, "all methods": {"on_each_member's_sign": {"agree": 2, "disagree": 0}, "on_each_pair's_order": {"agree": 1, "disagree": 0}}, "r²SCAN+rVV10 against r²SCAN": {"on_each_member's_sign": {"agree": 2, "disagree": 0}, "on_each_pair's_order": {"agree": 1, "disagree": 0}, "mean_difference": -0.025, "mean_absolute_difference_as_percent_of_the_mean_size": 0.1, "mean_absolute_difference_in_changes_between_members_as_percent_of_their_mean_size": 0.1}, "PBEsol against r²SCAN": {"on_each_member's_sign": {"agree": 2, "disagree": 0}, "on_each_pair's_order": {"agree": 1, "disagree": 0}, "mean_difference": -0.24, "mean_absolute_difference_as_percent_of_the_mean_size": 1.4, "mean_absolute_difference_in_changes_between_members_as_percent_of_their_mean_size": 0.9}, "RPBE against r²SCAN": {"on_each_member's_sign": {"agree": 2, "disagree": 0}, "on_each_pair's_order": {"agree": 1, "disagree": 0}, "mean_difference": 0.165, "mean_absolute_difference_as_percent_of_the_mean_size": 1.0, "mean_absolute_difference_in_changes_between_members_as_percent_of_their_mean_size": 0.5}}}]}